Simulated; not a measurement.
{"property": "nucleation of a metal on a surface: a small cluster, flat against heaped", "metal": "Fe", "atoms": 3, "substrate": "monolayer MoSe₂", "series": ["Fe clusters on monolayer MoSe₂, by the number of atoms", "Clusters of 3 atoms on monolayer MoSe₂, by the metal", "Clusters of 3 Fe atoms, by the substrate"], "slab": "It's one free-standing layer. Its cell has 48 atoms.", "method": "Plane-wave PAW DFT, with a dipole correction, a 2×2 k-mesh and 0.03 eV of Gaussian smearing, from which the energies are extrapolated to none. r²SCAN+rVV10 (cutoff 510 eV) chose the structures. PBEsol (420 eV) and rev-vdW-DF2 (420 eV) relaxed those again wherever they give a value, with no wider search. Each of these has its own lattice constant. In the DFT code each final energy had a search for lower electronic states with collinear spins, which doesn't try every magnetic order. There is no spin–orbit, zero-point or thermal term, and no vibrations were calculated. The free atom is in each method's lowest state, which needn't be the real atom's.", "search": "The learned potentials PET-MAD-S v1.6.0 and PET-OMat-S v1.0.0 (with D3) and a third one relaxed 370 random, grown and altered starts, and any that split or came within 4.3 Å of its periodic image was dropped. r²SCAN+rVV10 at 450 eV on a 1×1 k-mesh shifted off Γ began to relax 20 of their low structures, and went on with 9, of which 4 had the full settings. A potential also chose some of the relaxations' steps, but every structure here ends on DFT's own forces (at most 0.06 eV/Å, or 0.08 in the other relaxed methods).", "definitions": "A cluster is heaped if an atom sits on top of others, or stands over 1.2 Å above one and clearly further from the slab, so an upright one counts. Any other is called flat, and can be tilted, puckered or even three-dimensional. Either may be a saddle. One under which a bond of the slab has parted counts apart, as reacted. Reactions, alloying and defects weren't searched for. But for their difference, the energies are of the lower of flat and heaped, and a positive binding is a gain.", "known_errors": "This method missed our own marks against measurements. In r²SCAN+rVV10, dimers' binding on metals had a median error of 47% (0.09 eV; always guessing the measured median gives 34%), too strong in 6 of 14, with the right sign in 10 of 11 changes over 0.1 eV. Lone atoms' binding, nearly all on metals, had a median error of 26% (0.53 eV; always guessing the measured median gives 15%), too strong in 21 of 26, with the right sign in 48 of 62 changes over 0.1 eV. Whether the flat cluster of six is the lower gave the observed wetting in 50 of 59 pairs, and wrongly said 'wets' in 9 and 'does not wet' in 0, while guessing that metals alone are wetted gets 50. No nitride, silica or passivated face was among these. A search of twice the effort from another seed, on 25 random pairs of this sort, ended over 0.1 eV lower for 8 of 129 structures and as much higher for 1 (by at most 1.2 eV, or 11% of that one's binding against free atoms). It found 6 forms that the first hadn't, and missed 3. With a denser mesh (and a metal one layer thicker) or a wider sheet, the binding per atom of 12 clusters of four against free atoms moved by at most 0.09 eV (2%). Heaped less flat moved by at most 0.11 eV (10% of its mean size), but for one case whose new search missed the lowest heap, by 2.0 eV.", "doubts": ["Some of these results are doubtful; see the notes after them."], "note": "Its flat form's atoms differ in height by 1.2 Å, so that form isn't a level layer.", "energies_eV": {"heaped less flat, for the whole cluster (positive if flat is lower)": {"r²SCAN+rVV10": -0.04, "PBEsol": -0.06, "rev-vdW-DF2": -0.1}, "binding per atom, against lone adatoms": {"r²SCAN+rVV10": 0.55, "PBEsol": 0.59, "rev-vdW-DF2": 0.68}, "binding of the last atom, against a lone adatom": {"r²SCAN+rVV10": 1.31, "PBEsol": 1.5, "rev-vdW-DF2": 1.55}, "energy per atom over the bulk metal": {"r²SCAN+rVV10": 2.67, "PBEsol": 2.66, "rev-vdW-DF2": 2.5}, "binding per atom, against free atoms": {"r²SCAN+rVV10": 2.21, "PBEsol": 2.99, "rev-vdW-DF2": 2.53}}, "agreement_on_the_sign": {"heaped less flat, for the whole cluster (positive if flat is lower)": "too close to tell, as a value is within 0.05 eV of zero", "binding per atom, against lone adatoms": "all 3 methods agree"}, "reacted_over_the_lowest_intact_in_r²SCAN+rVV10_eV": -3.15, "structures_in_r²SCAN+rVV10": {"surface_cell_ang": [[13.22, 0.0], [6.61, 11.44]], "flat": {"shape": "planar", "raised_atoms": 0, "distances_between_neighbours_ang": [2.25, 2.29, 2.3], "each_atom's_nearest_in_the_slab_ang": ["Se 2.44", "Se 2.33, Se 2.35, Se 2.39", "Se 2.52, Se 2.77"], "heights_over_the_clean_slab's_highest_atom_but_H_ang": [2.47, 1.25, 2.1], "largest_move_of_a_slab_atom_but_H_ang": 0.18, "bader_charge_e": 0.91, "atoms'_Hirshfeld_moments_muB": [3.2, 2.4, 3.1], "moment_of_the_cell_muB": 8.0, "highest_filled_and_lowest_empty_level_on_the_mesh_from_the_vacuum_eV": [-4.04, -3.66], "binding_within_the_cluster_lifted_off_and_frozen_eV": 4.3, "binding_of_that_frozen_cluster_to_the_slab_eV": 2.29, "distance_to_its_periodic_image_ang": 11.1, "atoms_from_its_middle_ang": ["Fe 0.72 0.95 0.53", "Fe -1.07 0.33 -0.69", "Fe 0.34 -1.28 0.16"], "nearest_slab_atoms_ang": ["Se -1.11 -1.67 -1.87", "Se 0.64 1.44 -1.86", "Se -2.86 1.37 -1.88", "Se 2.16 -1.54 -1.92", "Mo -1.13 0.35 -3.51"]}, "heaped": {"shape": "planar", "raised_atoms": 1, "distances_between_neighbours_ang": [2.24, 2.28, 2.3], "each_atom's_nearest_in_the_slab_ang": ["Se 3.72", "Se 2.29, Se 2.29, Se 2.35", "Se 2.49, Se 2.53"], "heights_over_the_clean_slab's_highest_atom_but_H_ang": [3.38, 1.18, 1.87], "largest_move_of_a_slab_atom_but_H_ang": 0.19, "bader_charge_e": 0.79, "atoms'_Hirshfeld_moments_muB": [3.4, 2.2, 3.0], "moment_of_the_cell_muB": 8.0, "highest_filled_and_lowest_empty_level_on_the_mesh_from_the_vacuum_eV": [-4.07, -3.54], "binding_within_the_cluster_lifted_off_and_frozen_eV": 4.3, "binding_of_that_frozen_cluster_to_the_slab_eV": 2.33, "distance_to_its_periodic_image_ang": 11.1, "atoms_from_its_middle_ang": ["Fe 0.39 -0.06 1.24", "Fe 0.87 0.31 -0.96", "Fe -1.26 -0.25 -0.27"], "nearest_slab_atoms_ang": ["Se -0.80 1.44 -2.05", "Se 0.97 -1.70 -2.05", "Se 2.67 1.36 -2.05", "Se -2.36 -1.57 -2.12", "Mo 0.95 0.34 -3.71"]}, "reacted": {"shape": "planar", "distances_between_neighbours_ang": [2.26, 2.28, 2.49], "each_atom's_nearest_in_the_slab_ang": ["Mo 2.51, Se 2.52, Se 2.62, Se 2.63", "Se 2.35, Se 2.40, Se 2.53", "Se 2.34, Se 2.42, Se 2.51"], "heights_over_the_clean_slab's_highest_atom_but_H_ang": [0.32, 1.13, 1.21], "slab_bonds_parted": {"Mo–Se": 3}, "largest_move_of_a_slab_atom_but_H_ang": 2.79, "bader_charge_e": 1.56, "atoms'_Hirshfeld_moments_muB": [3.0, 3.1, 3.1], "moment_of_the_cell_muB": 10.0, "highest_filled_and_lowest_empty_level_on_the_mesh_from_the_vacuum_eV": [-4.71, -4.34], "distance_to_its_periodic_image_ang": 10.7, "atoms_from_its_middle_ang": ["Fe -0.01 1.13 -0.56", "Fe -1.24 -0.59 0.24", "Fe 1.25 -0.55 0.32"], "nearest_slab_atoms_ang": ["Se -0.05 0.58 1.90", "Se -1.68 -2.66 -0.88", "Se 1.58 -2.60 -0.90", "Mo 0.00 2.32 -2.77", "Se 3.26 0.36 -0.88", "Se -3.30 0.32 -0.91", "Se -1.64 3.14 -0.99", "Se 1.60 3.16 -0.98", "Mo -1.62 -0.68 -2.55", "Mo 1.53 -0.57 -2.50"]}}, "lone_adatom": {"binding_against_the_free_atom_eV": {"r²SCAN+rVV10": 1.66, "PBEsol": 2.4, "rev-vdW-DF2": 1.85}, "in_r²SCAN+rVV10": {"each_atom's_nearest_in_the_slab_ang": ["Se 2.26, Se 2.26, Se 2.26, Mo 2.59"], "heights_over_the_clean_slab's_highest_atom_but_H_ang": [1.01], "largest_move_of_a_slab_atom_but_H_ang": 0.2, "bader_charge_e": 0.57, "atoms'_Hirshfeld_moments_muB": [2.5], "moment_of_the_cell_muB": 2.0, "highest_filled_and_lowest_empty_level_on_the_mesh_from_the_vacuum_eV": [-4.53, -3.67]}}, "free_atom's_unpaired_electrons": {"r²SCAN+rVV10": 4.0, "PBEsol": 4.0, "rev-vdW-DF2": 4.0, "HSE06+D3(BJ)": 4.0}, "bulk_metal_cohesive_energy_eV": {"r²SCAN+rVV10": 4.88, "PBEsol": 5.66, "rev-vdW-DF2": 5.03}, "clean_slab_in_r²SCAN+rVV10": {"band_edges_from_the_vacuum_on_a_3x3_mesh_through_Gamma_eV": [-5.58, -4.01]}, "other_runs": "Those of the lone adatom, the clean slab and the other references are in this pair's record of two atoms, and each smaller cluster's in its own.", "notes_on_the_results": {"doubts": ["With 2 and 3 Fe a reacted structure lies lower in r²SCAN+rVV10, so the intact ones that the energies use are only metastable."]}, "run_times": ["relaxations with a learned potential, and not DFT, 4 runs (51 atoms): 1 to 14 s each on one shared H100.", "search for a cluster's structures on the learned potential PET-MAD-S v1.6.0 (51 atoms): 174 s on 8 vCPUs (Intel Xeon).", "search for a cluster's structures on the learned potential PET-OMat-S v1.0.0 (51 atoms): 265 s on 8 vCPUs (AMD EPYC).", "r²SCAN+rVV10 points of a first look at a cluster, in the DFT code, 8 runs (51 atoms): 12 to 18 s each on one H100.", "r²SCAN+rVV10 points of a first look at a cluster (first steps chosen on PET-MAD-S v1.6.0, corrected to them), in the DFT code, 8 runs (51 atoms): 18 to 31 s each on one H100.", "r²SCAN+rVV10 points of a first look at a cluster (first steps chosen on PET-OMat-S v1.0.0, corrected to them), in the DFT code, 4 runs (51 atoms): 18 to 28 s each on one H100.", "r²SCAN+rVV10 points that relax a cluster (first steps chosen on PET-MAD-S v1.6.0, corrected to them), in the DFT code, 5 runs (51 atoms): 19 to 56 s each on one H100.", "r²SCAN+rVV10 points that relax a cluster (first steps chosen on PET-OMat-S v1.0.0, corrected to them), in the DFT code, 2 runs (51 atoms): 15 to 17 s each on one H100.", "r²SCAN+rVV10 points that relax a cluster, in the DFT code, 2 runs (51 atoms): 16 to 20 s each on one H100.", "r²SCAN+rVV10 points that relax a cluster, with the search for lower states, in the DFT code, 2 runs (51 atoms): 51 to 61 s each on one H100.", "r²SCAN+rVV10 points that relax a cluster, with the search for lower states (first steps chosen on PET-OMat-S v1.0.0, corrected to them), in the DFT code (51 atoms): 45 s on one H100.", "r²SCAN+rVV10 points that relax a cluster, with the search for lower states (first steps chosen on PET-MAD-S v1.6.0, corrected to them), in the DFT code (51 atoms): 56 s on one H100.", "PBEsol points that relax a cluster, with the search for lower states, in the DFT code, 2 runs (51 atoms): 32 to 34 s each on one H100.", "rev-vdW-DF2 points that relax a cluster, with the search for lower states, in the DFT code, 2 runs (51 atoms): 39 to 49 s each on one H100.", "r²SCAN+rVV10 single points of a cluster lifted off its slab, with the search for lower states, in the DFT code, 2 runs (3 atoms): 16 s each on one H100."]}